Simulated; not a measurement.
{"material": "P4₂/mnm GeO₂(100) on P-42₁m BaSe₃(100)", "family": "junctions of semiconductors and insulators", "design": {"substrate": "BaSe3", "film": "GeO2", "fit": 1}, "method": "One abrupt interface between two stoichiometric slabs in vacuum, at 0 K, with the film strained to the substrate. Indices are on the axes of each space group's standard setting. Each crystal was relaxed beforehand in r²SCAN+rVV10 in VASP. The learned potential PET-MAD ranked its faces and endings, and with D3 chose the arrangement, and but for magnetic metals and some other magnets set the film's thinning and inner displacements and each slab's far face, which DFT holds as they are. r²SCAN+rVV10 in our DFT code (PAW, 480 eV, dipole correction) relaxed up to 6 Å on each side of the interface, and the same atoms of each slab alone, for up to three pairs of endings. The values are those of the pair with the highest work of separation less the cost of its two cuts, which is the potential's less what the bare slabs gain in DFT. Band edges are those of the unstrained bulk crystals in HSE06, plus any spin–orbit shift from r²SCAN in VASP, lined up by the atoms' potentials in each slab's middle, and followed to the interface along any field there.", "check_against_measurements": {"summary": "The valence offsets were compared with published measurements on 103 pairs, whatever face was measured, and the conduction offsets on 40, many of them derived from measured gaps. They were 0.91 and 0.93 eV off (root mean square). Half of the valence offsets were within 0.38 eV, but 19 missed by over 1 eV, and the worst by 3.9 eV. Sorted afterwards, those with a face that is said to be made neutral by a partly filled plane, or with a warning of a field, did no better than predicting no change, and those with a gap of over 6 eV were about 1.2 eV off. The work and the dipole are unchecked. About a fifth of the library was added after this comparison: most of its magnets, ordered alloys and semimetals, every crystal of over 24 atoms, and those with Pr, Nd or a noble gas.", "properties": {"valence offset": {"bar": "missed, with a mean error in a change of 0.92 eV, against a bar of 0.35 and 1.76 for predicting no change", "least_change_taken_as_resolved": "0.95 eV"}, "conduction offset": {"bar": "missed, with a mean error in a change of 0.70 eV, against a bar of 0.35 and 1.42 for predicting no change", "least_change_taken_as_resolved": "0.95 eV"}}}, "warnings": ["Nothing tests how far the two crystals would react in time, or whether this interface could be grown. Other faces, endings or oxygen contents can give very different values."], "substrate": {"formula": "BaSe3", "space_group": "P-42_1m", "lattice_lengths_A": [7.308, 7.308, 4.229], "face": "(100)", "cells_in_the_ending": 1, "outer_planes_before_relaxing": "Se, BaSe at 1.4 Å, Se at 2.8 Å", "on_the_relaxed_bare_face": "each element's outermost atom lies at a depth of 0.0 Å for Se and 1.7 Å for Ba", "hse06_gap_eV": 1.86, "r2scan_rvv10_gap_without_spin_orbit_coupling_eV": 1.33, "spin_orbit_coupling_included": true, "bare_ionisation_energy_eV": 5.93, "bare_electron_affinity_eV": 4.08}, "film": {"formula": "GeO2", "space_group": "P4_2/mnm", "lattice_lengths_A": [4.4, 4.4, 2.875], "face": "(100)", "cells_in_the_ending": 1, "outer_planes_before_relaxing": "O, Ge at 0.9 Å, O at 1.7 Å, O at 2.2 Å", "on_the_relaxed_bare_face": "each element's outermost atom lies at a depth of 0.0 Å for O and 0.9 Å for Ge", "note": "The lattice lengths are the unstrained crystal's, and the bare levels the strained film's.", "hse06_gap_eV": 3.75, "r2scan_rvv10_gap_without_spin_orbit_coupling_eV": 2.51, "spin_orbit_coupling_included": true, "bare_ionisation_energy_eV": 9.47, "bare_electron_affinity_eV": 5.72}, "fit": "5 cells of GeO₂(100) on 2 of BaSe₃(100), with [010] along [001], in 61.8 Å² and 176 atoms; the film is strained by +1.7% and −3.9% in the plane and +1.3% along its normal", "values": {"valence_offset_eV": -2.34, "conduction_offset_eV": -0.45, "work_of_separation_J_per_m2": 0.69, "shortest_distance_across_A": 2.6, "interface_dipole_eV": 1.2, "alignment": "staggered (type II), with the lower conduction edge in GeO₂ and the higher valence edge in BaSe₃"}, "standard_errors": {}, "definitions": {"valence_offset_eV": "The film's valence edge less the substrate's.", "conduction_offset_eV": "The film's conduction edge less the substrate's.", "work_of_separation_J_per_m2": "The energy to part the interface into two relaxed slabs, with the film still strained.", "shortest_distance_across_A": "The shortest distance between an atom of the substrate and one of the film.", "interface_dipole_eV": "How far joining raises the film's levels against the substrate's, from where a common vacuum level puts them."}, "search": ["the learned potential PET-MAD, with D3's dispersion, relaxed 32 placings, and has a work of separation of 0.68 J/m² for this one", "BaSe₃ ends, before relaxing and in one cell of its face, in Se, BaSe at 1.4 Å, Se at 2.8 Å", "GeO₂ ends, before relaxing and in one cell of its face, in O, Ge at 0.9 Å, O at 1.7 Å, O at 2.2 Å"], "other_endings": [], "bonding": "shortest distance across 2.60 Å (Ge–Se, the film's atom first); contacts within 1.17 times their covalent radii and 0.7 Å of both atoms' shortest: Ge–Se 3.2 per nm² at 2.60–2.62 Å, O–Ba 4.9 per nm² at 2.75–2.95 Å", "structure": {"cell_A": [[4.229, 0.0, 0.0], [0.0, 14.615, 0.0], [0.0, 0.0, 57.6]], "symbols": "Se Ba Se Se Se Ba Se Se Se Ba Se Se Se Ba Se Se Se Ba Se Se Se Ba Se Se Se Ba Se Se Se Ba Se Se Se Ba Se Se Se Ba Se Se Se Ba Se Se Se Ba Se Se Se Ba Se Se Se Ba Se Se O Ge O O Ge O O Ge O O Ge O O Ge O O Ge O O Ge O O Ge O O Ge O O Ge O O Ge O O Ge O O Ge O O Ge O O Ge O O Ge O O Ge O O Ge O O Ge O O Ge O O Ge O O Ge O O Ge O O Ge O O Ge O O Ge O O Ge O O Ge O O Ge O O Ge O O Ge O O Ge O O Ge O O Ge O O Ge O O Ge O O Ge O O Ge O O Ge O O Ge O", "substrate_atoms": 56, "positions_from_the_learned_potential_A": [[2.11, 2.01, 7.04], [0.02, 0.09, 8.74], [0.78, 3.45, 8.34], [2.08, 4.96, 9.74], [2.17, 1.46, 10.82], [0.02, 3.71, 12.14], [3.5, 0.04, 12.22], [2.17, 5.91, 13.56], [2.06, 2.26, 14.42], [0.0, 0.0, 15.82], [0.72, 3.65, 15.82], [2.06, 5.05, 17.22], [2.17, 1.4, 18.08], [0.0, 3.65, 19.47], [3.5, 0.0, 19.47], [2.17, 5.91, 20.87], [2.06, 2.26, 21.73], [0.0, 0.0, 23.13], [0.72, 3.65, 23.13], [2.06, 5.05, 24.53], [2.17, 1.4, 25.38], [0.01, 3.6, 26.89], [3.46, 14.61, 26.82], [2.11, 5.88, 28.22], [2.11, 2.18, 29.25], [4.22, 14.41, 30.64], [0.8, 3.82, 30.36], [2.08, 5.39, 31.63], [2.11, 9.31, 7.04], [0.02, 7.4, 8.74], [0.78, 10.76, 8.34], [2.08, 12.26, 9.74], [2.17, 8.77, 10.82], [0.02, 11.02, 12.14], [3.5, 7.35, 12.22], [2.17, 13.22, 13.56], [2.06, 9.56, 14.42], [0.0, 7.31, 15.82], [0.72, 10.96, 15.82], [2.06, 12.36, 17.22], [2.17, 8.7, 18.08], [0.0, 10.96, 19.47], [3.5, 7.31, 19.47], [2.17, 13.22, 20.87], [2.06, 9.56, 21.73], [0.0, 7.31, 23.13], [0.72, 10.96, 23.13], [2.06, 12.36, 24.53], [2.17, 8.7, 25.38], [4.2, 10.98, 26.71], [3.45, 7.25, 26.77], [2.13, 13.21, 28.24], [2.02, 9.49, 28.8], [4.16, 7.58, 30.43], [0.68, 10.92, 30.16], [2.2, 11.83, 31.72], [2.19, 14.28, 50.56], [2.72, 1.12, 49.6], [3.8, 14.28, 48.83], [1.61, 1.12, 48.15], [0.69, 14.28, 47.36], [4.06, 1.12, 46.54], [1.94, 14.28, 45.96], [2.8, 1.12, 45.14], [3.65, 14.28, 44.29], [1.54, 1.13, 43.75], [0.69, 14.28, 42.91], [4.07, 1.12, 42.06], [1.96, 14.27, 41.53], [2.8, 1.12, 40.68], [3.65, 14.28, 39.84], [1.54, 1.13, 39.3], [0.69, 14.28, 38.45], [4.05, 1.12, 37.64], [1.92, 14.26, 37.04], [2.78, 1.13, 36.31], [3.7, 14.31, 35.48], [1.67, 1.13, 34.79], [0.62, 14.29, 34.13], [0.15, 1.09, 33.01], [2.19, 2.58, 50.56], [2.72, 4.04, 49.6], [3.8, 2.59, 48.83], [1.61, 4.05, 48.15], [0.69, 2.59, 47.36], [4.06, 4.05, 46.54], [1.94, 2.59, 45.96], [2.8, 4.05, 45.14], [3.65, 2.59, 44.29], [1.54, 4.05, 43.75], [0.69, 2.59, 42.91], [4.07, 4.04, 42.06], [1.96, 2.58, 41.53], [2.8, 4.05, 40.68], [3.65, 2.59, 39.84], [1.54, 4.05, 39.3], [0.69, 2.59, 38.45], [4.06, 4.05, 37.61], [1.93, 2.6, 37.05], [2.83, 4.07, 36.21], [3.71, 2.54, 35.48], [1.67, 4.0, 34.76], [0.61, 2.57, 34.08], [4.12, 3.92, 33.17], [2.19, 5.51, 50.56], [2.72, 6.97, 49.6], [3.8, 5.51, 48.83], [1.61, 6.97, 48.15], [0.69, 5.51, 47.36], [4.06, 6.97, 46.54], [1.94, 5.51, 45.96], [2.8, 6.97, 45.14], [3.65, 5.51, 44.29], [1.54, 6.97, 43.75], [0.69, 5.51, 42.91], [4.07, 6.97, 42.06], [1.96, 5.51, 41.53], [2.8, 6.97, 40.68], [3.65, 5.51, 39.84], [1.54, 6.97, 39.3], [0.69, 5.51, 38.45], [4.06, 6.96, 37.61], [1.94, 5.51, 37.01], [2.81, 6.96, 36.21], [3.73, 5.52, 35.36], [1.67, 6.99, 34.71], [0.68, 5.46, 33.85], [4.18, 7.05, 33.05], [2.19, 8.43, 50.56], [2.72, 9.89, 49.6], [3.8, 8.43, 48.83], [1.61, 9.89, 48.15], [0.69, 8.43, 47.36], [4.06, 9.89, 46.54], [1.94, 8.43, 45.96], [2.8, 9.89, 45.14], [3.65, 8.44, 44.29], [1.54, 9.9, 43.75], [0.69, 8.43, 42.91], [4.07, 9.89, 42.06], [1.96, 8.43, 41.53], [2.8, 9.89, 40.68], [3.65, 8.44, 39.84], [1.54, 9.9, 39.3], [0.69, 8.43, 38.45], [4.06, 9.91, 37.6], [1.93, 8.43, 37.03], [2.81, 9.91, 36.21], [3.71, 8.43, 35.46], [1.67, 9.89, 34.74], [0.61, 8.43, 34.07], [0.03, 9.78, 33.01], [2.19, 11.35, 50.56], [2.72, 12.81, 49.6], [3.8, 11.36, 48.83], [1.61, 12.82, 48.15], [0.69, 11.35, 47.36], [4.06, 12.82, 46.54], [1.94, 11.35, 45.96], [2.8, 12.82, 45.14], [3.65, 11.36, 44.29], [1.54, 12.82, 43.75], [0.69, 11.35, 42.91], [4.07, 12.81, 42.06], [1.96, 11.35, 41.53], [2.8, 12.82, 40.68], [3.65, 11.36, 39.84], [1.54, 12.82, 39.3], [0.69, 11.35, 38.45], [4.06, 12.81, 37.61], [1.94, 11.36, 37.01], [2.83, 12.79, 36.21], [3.73, 11.36, 35.33], [1.66, 12.86, 34.74], [0.71, 11.35, 33.83], [4.12, 12.98, 33.11]], "relaxed_positions_A": [[2.11, 2.01, 7.04], [0.02, 0.09, 8.74], [0.78, 3.45, 8.34], [2.08, 4.96, 9.74], [2.17, 1.46, 10.82], [0.02, 3.71, 12.14], [3.5, 0.04, 12.22], [2.17, 5.91, 13.56], [2.06, 2.26, 14.42], [0.0, 0.0, 15.82], [0.72, 3.65, 15.82], [2.06, 5.05, 17.22], [2.17, 1.4, 18.08], [0.0, 3.65, 19.47], [3.5, 0.0, 19.47], [2.17, 5.91, 20.87], [2.06, 2.26, 21.73], [0.0, 0.0, 23.13], [0.72, 3.65, 23.13], [2.06, 5.05, 24.53], [2.17, 1.4, 25.38], [0.01, 3.61, 26.85], [3.49, 14.63, 26.81], [2.14, 5.9, 28.18], [2.1, 2.21, 29.26], [4.23, 14.43, 30.58], [0.74, 3.79, 30.4], [2.07, 5.36, 31.64], [2.11, 9.31, 7.04], [0.02, 7.4, 8.74], [0.78, 10.76, 8.34], [2.08, 12.26, 9.74], [2.17, 8.77, 10.82], [0.02, 11.02, 12.14], [3.5, 7.35, 12.22], [2.17, 13.22, 13.56], [2.06, 9.56, 14.42], [0.0, 7.31, 15.82], [0.72, 10.96, 15.82], [2.06, 12.36, 17.22], [2.17, 8.7, 18.08], [0.0, 10.96, 19.47], [3.5, 7.31, 19.47], [2.17, 13.22, 20.87], [2.06, 9.56, 21.73], [0.0, 7.31, 23.13], [0.72, 10.96, 23.13], [2.06, 12.36, 24.53], [2.17, 8.7, 25.38], [4.21, 11.0, 26.7], [3.49, 7.28, 26.76], [2.15, 13.23, 28.22], [2.02, 9.53, 28.82], [4.17, 7.52, 30.34], [0.64, 10.89, 30.19], [2.16, 11.87, 31.72], [2.18, 14.28, 50.55], [2.72, 1.13, 49.59], [3.79, 14.28, 48.83], [1.61, 1.13, 48.15], [0.69, 14.28, 47.36], [4.06, 1.13, 46.53], [1.94, 14.28, 45.96], [2.8, 1.13, 45.13], [3.65, 14.29, 44.29], [1.53, 1.13, 43.75], [0.69, 14.28, 42.9], [4.07, 1.13, 42.06], [1.95, 14.28, 41.52], [2.8, 1.13, 40.67], [3.65, 14.29, 39.83], [1.53, 1.13, 39.29], [0.69, 14.28, 38.45], [4.04, 1.13, 37.65], [1.92, 14.27, 37.06], [2.78, 1.14, 36.3], [3.71, 14.32, 35.49], [1.67, 1.12, 34.79], [0.61, 14.29, 34.12], [0.14, 1.09, 33.01], [2.18, 2.59, 50.55], [2.72, 4.05, 49.59], [3.79, 2.59, 48.83], [1.61, 4.05, 48.15], [0.69, 2.59, 47.36], [4.06, 4.05, 46.53], [1.94, 2.59, 45.96], [2.8, 4.05, 45.13], [3.65, 2.59, 44.29], [1.53, 4.05, 43.75], [0.69, 2.59, 42.9], [4.07, 4.05, 42.06], [1.95, 2.59, 41.52], [2.8, 4.05, 40.67], [3.65, 2.59, 39.83], [1.53, 4.05, 39.29], [0.69, 2.59, 38.45], [4.04, 4.06, 37.62], [1.94, 2.6, 37.07], [2.83, 4.07, 36.19], [3.71, 2.54, 35.47], [1.66, 4.0, 34.76], [0.61, 2.57, 34.07], [4.1, 3.92, 33.19], [2.18, 5.51, 50.55], [2.72, 6.97, 49.59], [3.79, 5.51, 48.83], [1.61, 6.97, 48.15], [0.69, 5.51, 47.36], [4.06, 6.98, 46.53], [1.94, 5.51, 45.96], [2.8, 6.97, 45.13], [3.65, 5.52, 44.29], [1.53, 6.98, 43.75], [0.69, 5.51, 42.9], [4.07, 6.97, 42.06], [1.95, 5.51, 41.52], [2.8, 6.97, 40.67], [3.65, 5.52, 39.83], [1.53, 6.98, 39.29], [0.69, 5.51, 38.45], [4.04, 6.97, 37.62], [1.94, 5.52, 37.02], [2.8, 6.96, 36.19], [3.74, 5.53, 35.36], [1.66, 6.99, 34.7], [0.68, 5.47, 33.83], [4.18, 7.06, 33.04], [2.18, 8.43, 50.55], [2.72, 9.89, 49.59], [3.79, 8.44, 48.83], [1.61, 9.9, 48.15], [0.69, 8.44, 47.36], [4.06, 9.9, 46.53], [1.94, 8.44, 45.96], [2.8, 9.9, 45.13], [3.65, 8.44, 44.29], [1.53, 9.9, 43.75], [0.69, 8.44, 42.9], [4.07, 9.89, 42.06], [1.95, 8.43, 41.52], [2.8, 9.9, 40.67], [3.65, 8.44, 39.83], [1.53, 9.9, 39.29], [0.69, 8.44, 38.45], [4.05, 9.91, 37.61], [1.93, 8.43, 37.04], [2.81, 9.91, 36.2], [3.72, 8.44, 35.46], [1.67, 9.89, 34.73], [0.6, 8.44, 34.06], [-0.01, 9.81, 33.04], [2.18, 11.36, 50.55], [2.72, 12.82, 49.59], [3.79, 11.36, 48.83], [1.61, 12.82, 48.15], [0.69, 11.36, 47.36], [4.06, 12.82, 46.53], [1.94, 11.36, 45.96], [2.8, 12.82, 45.13], [3.65, 11.36, 44.29], [1.53, 12.82, 43.75], [0.69, 11.36, 42.9], [4.07, 12.82, 42.06], [1.95, 11.36, 41.52], [2.8, 12.82, 40.67], [3.65, 11.36, 39.83], [1.53, 12.82, 39.29], [0.69, 11.36, 38.45], [4.05, 12.82, 37.62], [1.94, 11.37, 37.02], [2.82, 12.8, 36.2], [3.73, 11.37, 35.34], [1.65, 12.86, 34.76], [0.68, 11.37, 33.82], [4.09, 12.98, 33.14]], "largest_force_eV_per_A": 0.203}, "run_times": ["structure search with the learned potential PET-MAD and D3 (176 atoms): 432 s on 16 vCPUs (Intel Xeon).", "r²SCAN+rVV10 potentials and edges of a bulk crystal in our DFT code, 2 runs (6 to 8 atoms): 4 to 6 s each on 16 vCPUs (AMD EPYC).", "HSE06 band edges of a bulk crystal in our DFT code, 2 runs (6 to 8 atoms): 5 to 23 s each on 16 vCPUs (AMD EPYC).", "r²SCAN+rVV10 relaxation of a slab in our DFT code, 3 runs (56 to 176 atoms): 98 to 1,700 s each on 16 vCPUs (AMD EPYC).", "r²SCAN+rVV10 single point of a slab in our DFT code, 3 runs (56 to 176 atoms): 66 to 307 s each on 16 vCPUs (AMD EPYC, Intel Xeon)."]}